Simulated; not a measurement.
{"formula": "Y3MnGaS7", "space_group": "P6_3", "property": "magnetic ground state among collinear orders", "method": {"name": "r²SCAN", "program": "dft", "known_error": "On insulators without a U in our tests, it told rightly whether a magnet has a net moment or is an antiferromagnet in 124 of 135, missed measured ordered moments by 0.4 μB on average, and gave an order to 9 of 22 that really have none. Its competing phases and elements may have used one too. Put on one zero, their energies agreed within 0.13 meV per atom in nine of ten, but about one magnetic run in fifty ended in another state."}, "notes": ["The moments are spins alone, and a site's is that within a sphere whose radius is about 0.4 of its atom's shortest bond."], "caution": "Some of these results are doubtful; see the notes after them.", "values": {"magnetic_order": "antiferromagnetic", "kind_of_order_is_decided_in_this_method": true, "net_moment_μB_per_formula_unit": 0.0, "site_moments_μB": {"Mn": [4.18, -4.18]}, "list_of_orders": [{"order": "the ground state's order (spins opposed in all of the Mn–Mn pairs at 3.09 Å and none at 9.69 Å)", "energy_meV_per_magnetic_atom": -92}, {"order": "spins opposed in all of the Mn–Mn pairs at 3.09 Å and 2/3 at 9.69 Å", "energy_meV_per_magnetic_atom": -92}, {"order": "spins opposed in half of the Mn–Mn pairs at 3.09 Å and none at 9.69 Å", "energy_meV_per_magnetic_atom": -49}, {"order": "spins opposed in half of the Mn–Mn pairs at 3.09 Å and 2/3 at 9.69 Å", "energy_meV_per_magnetic_atom": -49}, {"order": "parallel spins", "energy_meV_per_magnetic_atom": 0}]}, "structure": {"cell": {"a": 9.693, "c": 6.147}, "sites": [["Y", "6c", 0.1516, 0.3794, 0], ["Mn", "2a", 0, 0, 0.3211], ["Ga", "2b", "1/3", "2/3", 0.4251], ["S", "2b", "1/3", "2/3", 0.7907], ["S", "6c", 0.0912, 0.5724, 0.2658], ["S", "6c", 0.1044, 0.2425, 0.587]], "relaxed_in": "r²SCAN", "starting_structure": "a guess, made by putting other elements into another crystal's structure, and relaxing or resizing it with learned potentials"}, "ground_state": {"method": "r²SCAN", "program": "dft", "energy_above_hull_meV_per_atom": 12}, "notes_on_the_results": {"notes": ["By their coarse meshes of k-points, the list's energies can be several meV off.", "Spins are opposed in all of the Mn–Mn pairs at 3.07 Å. The spins form alternating (001) layers, 3.1 Å apart.", "This is the lowest state found from six collinear starts. The list's distances and energies, per Mn, are from rougher runs with fewer k-points, on the structure relaxed from parallel spins. With the two compared states relaxed and with the full k-points, this state lies 95 meV per Mn below parallel spins. The list leaves out further states, from −0.5 up.", "Without a U, the gap in r²SCAN of a compound with moments on an open d shell can be several times too narrow."]}}